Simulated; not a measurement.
{"formula": "Ca4Al6PoO12", "space_group": "I-43m", "property": "band gap", "method": {"name": "HSE06, without phonons or spin–orbit coupling, but for the values that name the coupling", "program": "dft", "known_error": "We have no test against measurement on compounds of Po or At, and in our tests on 56 of Tl, Pb or Bi, HSE06 without spin–orbit coupling missed the measured gap by 0.5 eV on average, and was usually too wide."}, "notes": ["The change that spin–orbit coupling makes to the gap is from HSE06 made self-consistent with it.", "In our tests on 16 gaps under 4 eV, HSE06 with the coupling was 0.2 eV narrower than measured on average, and it can be 1 eV narrower in an ionic crystal.", "The remaining notes are on the crystal's structure and ground state.", "Nearly all the compounds of Po from which the hull is built are copies of like elements' compounds, so a missing competing phase is likelier than usual."], "structure": {"cell": {"a": 9.187}, "sites": [["Ca", "8c", 0.2013, 0.2013, 0.2013], ["Al", "12d", 0.25, 0.5, 0], ["Po", "2a", 0, 0, 0], ["O", "24g", 0.1513, 0.1513, 0.4399]], "relaxed_in": "r²SCAN", "starting_structure": "a guess, made by putting other elements into another crystal's structure, with its cell estimated from like compounds, by learned potentials and a fit to DFT's volumes"}, "values": {"band_gap_eV": 3.69, "gap_type": "direct", "valence_top_at": "Γ", "conduction_bottom_at": "Γ", "least_direct_gap_eV": 3.69, "band_gap_with_spin_orbit_eV": 3.13, "least_direct_gap_with_spin_orbit_eV": 3.13}, "ground_state": {"method": "r²SCAN", "program": "dft", "energy_above_hull_meV_per_atom": 0, "band_gap_eV": 3.24, "band_gap_with_spin_orbit_eV": 2.71, "magnetic_order": "none"}, "notes_on_the_results": {"notes": ["The valence bands are as high at N, to within 0.01 eV."]}, "run_times": {"this_property": ["HSE06 single point with band energies, 2 runs (23 atoms, 3×3×3 k-mesh): 35 s (bands at 1 k-point) and 2.4 min (bands at 3 k-points) on 16 vCPUs (Intel Xeon).", "HSE06+SOC single point with band energies (23 atoms, 3×3×3 k-mesh, bands at 1 k-point): 3.6 min on 32 vCPUs (AMD EPYC).", "Together these used 2.7 vCPU-hours."]}}